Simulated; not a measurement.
{"property": "nucleation of a metal on a surface: a small cluster, flat against heaped", "metal": "Ru", "atoms": 5, "substrate": "monolayer h-BN", "series": ["Ru clusters on monolayer h-BN, by the number of atoms", "Clusters of 5 atoms on monolayer h-BN, by the metal", "Clusters of 5 Ru atoms, by the substrate"], "slab": "It's one free-standing layer. Its cell has 50 atoms.", "method": "Plane-wave PAW DFT, with a dipole correction, a 2×2 k-mesh and 0.03 eV of Gaussian smearing, from which the energies are extrapolated to none. r²SCAN+rVV10 (cutoff 510 eV) chose the structures. PBEsol (510 eV) and rev-vdW-DF2 (510 eV) relaxed those again wherever they give a value, with no wider search. Each of these has its own lattice constant. In the DFT code each final energy had a search for lower electronic states with collinear spins, which doesn't try every magnetic order. There is no spin–orbit, zero-point or thermal term, and no vibrations were calculated. The free atom is in each method's lowest state, which needn't be the real atom's.", "search": "The learned potentials PET-MAD-S v1.6.0 and PET-OMat-S v1.0.0 (with D3) and a third one relaxed 470 random, grown and altered starts, and any that split or came within 4.3 Å of its periodic image was dropped. r²SCAN+rVV10 at 450 eV on a 1×1 k-mesh shifted off Γ began to relax 23 of their low structures, and went on with 8, of which 2 had the full settings. A potential also chose some of the relaxations' steps, but every structure here ends on DFT's own forces (at most 0.06 eV/Å, or 0.08 in the other relaxed methods).", "definitions": "A cluster is heaped if an atom sits on top of others, or stands over 1.2 Å above one and clearly further from the slab, so an upright one counts. Any other is called flat, and can be tilted, puckered or even three-dimensional. Either may be a saddle. One under which a bond of the slab has parted counts apart, as reacted. Reactions, alloying and defects weren't searched for. But for their difference, the energies are of the lower of flat and heaped, and a positive binding is a gain.", "known_errors": "This method missed our own marks against measurements. In r²SCAN+rVV10, dimers' binding on metals had a median error of 47% (0.09 eV; always guessing the measured median gives 34%), too strong in 6 of 14, with the right sign in 10 of 11 changes over 0.1 eV. Lone atoms' binding, nearly all on metals, had a median error of 26% (0.53 eV; always guessing the measured median gives 15%), too strong in 21 of 26, with the right sign in 48 of 62 changes over 0.1 eV. Whether the flat cluster of six is the lower gave the observed wetting in 50 of 59 pairs, and wrongly said 'wets' in 9 and 'does not wet' in 0, while guessing that metals alone are wetted gets 50. No nitride, silica or passivated face was among these. A search of twice the effort from another seed, on 25 random pairs of this sort, ended over 0.1 eV lower for 8 of 129 structures and as much higher for 1 (by at most 1.2 eV, or 11% of that one's binding against free atoms). It found 6 forms that the first hadn't, and missed 3. With a denser mesh (and a metal one layer thicker) or a wider sheet, the binding per atom of 12 clusters of four against free atoms moved by at most 0.09 eV (2%). Heaped less flat moved by at most 0.11 eV (10% of its mean size), but for one case whose new search missed the lowest heap, by 2.0 eV.", "doubts": ["Some of these results are doubtful; see the notes after them."], "energies_eV": {"heaped less flat, for the whole cluster (positive if flat is lower)": {"r²SCAN+rVV10": -1.94, "PBEsol": -2.22, "rev-vdW-DF2": -2.21}, "binding per atom, against lone adatoms": {"r²SCAN+rVV10": 2.43, "PBEsol": 2.82, "rev-vdW-DF2": 2.78}, "binding of the last atom, against a lone adatom": {"r²SCAN+rVV10": 3.8, "PBEsol": 4.75, "rev-vdW-DF2": 4.64}, "energy per atom over the bulk metal": {"r²SCAN+rVV10": 3.35, "PBEsol": 3.33, "rev-vdW-DF2": 3.19}, "binding per atom, against free atoms": {"r²SCAN+rVV10": 3.32, "PBEsol": 4.44, "rev-vdW-DF2": 3.97}, "binding against two clusters, of 3 and 2 atoms": {"r²SCAN+rVV10": 4.71, "PBEsol": 6.12, "rev-vdW-DF2": 5.67}}, "agreement_on_the_sign": {"heaped less flat, for the whole cluster (positive if flat is lower)": "all 3 methods agree", "binding per atom, against lone adatoms": "all 3 methods agree"}, "structures_in_r²SCAN+rVV10": {"surface_cell_ang": [[12.5, 0.0], [6.25, 10.82]], "flat": {"shape": "planar", "raised_atoms": 0, "distances_between_neighbours_ang": [2.24, 2.24, 2.29, 2.43, 2.44, 2.51, 3.28, 3.28], "each_atom's_nearest_in_the_slab_ang": ["B 2.29", "N 2.22, B 2.51, B 2.53", "B 2.29", "N 2.22, B 2.50, B 2.55", "N 2.23"], "heights_over_the_clean_slab's_highest_atom_but_H_ang": [2.29, 1.97, 2.28, 1.97, 2.38], "largest_move_of_a_slab_atom_but_H_ang": 0.44, "bader_charge_e": 0.46, "atoms'_Hirshfeld_moments_muB": [-1.1, 1.0, -1.1, 1.0, 2.0], "moment_of_the_cell_muB": 2.0, "highest_filled_and_lowest_empty_level_on_the_mesh_from_the_vacuum_eV": [-4.34, -3.54], "binding_within_the_cluster_lifted_off_and_frozen_eV": 13.05, "binding_of_that_frozen_cluster_to_the_slab_eV": 1.6, "distance_to_its_periodic_image_ang": 8.3, "atoms_from_its_middle_ang": ["Ru -0.92 1.86 0.11", "Ru 1.04 0.84 -0.21", "Ru -2.08 -0.12 0.10", "Ru -0.22 -1.33 -0.21", "Ru 2.18 -1.26 0.20"], "nearest_slab_atoms_ang": ["N 1.51 0.60 -2.36", "N 0.24 -1.59 -2.36", "N 2.74 -1.58 -1.93", "B -0.98 1.99 -2.17", "B -2.21 -0.14 -2.18", "B -1.02 -2.33 -2.35", "B 1.51 2.06 -2.35", "B 0.22 -0.12 -2.40", "B 1.48 -2.32 -2.04", "B 2.75 -0.11 -2.05", "N -3.50 0.58 -2.03", "N -2.25 2.75 -2.03", "N 0.26 2.77 -2.37", "N -2.26 -1.60 -2.37", "N -1.01 0.59 -2.62", "B 4.02 -2.31 -1.97", "N -1.00 -3.77 -2.32", "B -3.50 2.03 -2.02", "N 2.77 2.76 -2.32"]}, "heaped": {"shape": "three-dimensional", "raised_atoms": 2, "distances_between_neighbours_ang": [2.24, 2.29, 2.3, 2.31, 2.44, 2.45, 2.5, 2.5, 3.23, 3.23], "each_atom's_nearest_in_the_slab_ang": ["N 2.31, B 2.43", "B 4.07", "N 2.20, B 2.46", "B 4.09", "N 2.31, B 2.38"], "heights_over_the_clean_slab's_highest_atom_but_H_ang": [2.39, 4.32, 2.29, 4.32, 2.37], "largest_move_of_a_slab_atom_but_H_ang": 0.26, "bader_charge_e": 0.35, "atoms'_Hirshfeld_moments_muB": [-0.3, 0.8, 0.0, -0.3, -0.1], "moment_of_the_cell_muB": 0.0, "highest_filled_and_lowest_empty_level_on_the_mesh_from_the_vacuum_eV": [-3.76, -3.07], "binding_within_the_cluster_lifted_off_and_frozen_eV": 14.36, "binding_of_that_frozen_cluster_to_the_slab_eV": 2.23, "distance_to_its_periodic_image_ang": 10.1, "atoms_from_its_middle_ang": ["Ru -1.38 -0.52 -0.75", "Ru 0.84 0.81 1.18", "Ru 1.06 -0.63 -0.85", "Ru -0.31 -1.12 1.18", "Ru -0.21 1.46 -0.77"], "nearest_slab_atoms_ang": ["N 0.80 -0.45 -3.03", "N -0.48 1.75 -3.04", "N -1.74 -0.44 -3.03", "B 0.79 1.02 -2.88", "B -0.48 -1.19 -2.90", "B 2.05 -1.17 -3.03", "B -1.75 1.02 -3.00", "B -0.48 3.19 -3.10", "B -2.99 -1.17 -3.10", "N 2.03 -2.62 -3.10", "N 3.29 -0.43 -3.10", "N 2.04 1.74 -3.11", "N -0.48 -2.62 -3.13"]}}, "lone_adatom": {"binding_against_the_free_atom_eV": {"r²SCAN+rVV10": 0.89, "PBEsol": 1.62, "rev-vdW-DF2": 1.19}, "in_r²SCAN+rVV10": {"each_atom's_nearest_in_the_slab_ang": ["B 2.28, B 2.29, B 2.30, N 2.35, N 2.35, N 2.36"], "heights_over_the_clean_slab's_highest_atom_but_H_ang": [1.77], "largest_move_of_a_slab_atom_but_H_ang": 0.08, "bader_charge_e": 0.23, "atoms'_Hirshfeld_moments_muB": [1.9], "moment_of_the_cell_muB": 2.0, "highest_filled_and_lowest_empty_level_on_the_mesh_from_the_vacuum_eV": [-4.02, -2.66]}}, "free_atom's_unpaired_electrons": {"r²SCAN+rVV10": 4.0, "PBEsol": 4.0, "rev-vdW-DF2": 4.0, "HSE06+D3(BJ)": 4.0}, "bulk_metal_cohesive_energy_eV": {"r²SCAN+rVV10": 6.67, "PBEsol": 7.77, "rev-vdW-DF2": 7.16}, "clean_slab_in_r²SCAN+rVV10": {"band_edges_from_the_vacuum_on_a_3x3_mesh_through_Gamma_eV": [-6.04, -0.84]}, "other_runs": "Those of the lone adatom, the clean slab and the other references are in this pair's record of two atoms, and each smaller cluster's in its own.", "notes_on_the_results": {"doubts": ["The program questioned the state or energy of the heaped cluster of 4 in HSE06+D3(BJ) (dispersion_reference_change)."]}, "run_times": ["relaxations with a learned potential, and not DFT, 5 runs (55 atoms): 1 to 18 s each on one shared H100.", "search for a cluster's structures on the learned potential PET-MAD-S v1.6.0 (55 atoms): 365 s on 8 vCPUs (AMD EPYC).", "search for a cluster's structures on the learned potential PET-OMat-S v1.0.0 (55 atoms): 382 s on 8 vCPUs (AMD EPYC).", "r²SCAN+rVV10 points of a first look at a cluster, in the DFT code, 10 runs (55 atoms): 96 to 342 s each on 8 vCPUs (AMD EPYC, Intel Xeon).", "r²SCAN+rVV10 points of a first look at a cluster (first steps chosen on PET-OMat-S v1.0.0, corrected to them), in the DFT code, 7 runs (55 atoms): 151 to 334 s each on 8 vCPUs (AMD EPYC, Intel Xeon).", "r²SCAN+rVV10 points of a first look at a cluster (first steps chosen on PET-MAD-S v1.6.0, corrected to them), in the DFT code, 6 runs (55 atoms): 120 to 763 s each on 8 vCPUs (AMD EPYC, Intel Xeon).", "r²SCAN+rVV10 points that relax a cluster (first steps chosen on PET-OMat-S v1.0.0, corrected to them), in the DFT code, 4 runs (55 atoms): 138 to 621 s each on 8 vCPUs (AMD EPYC, AMD EPYC 9755).", "r²SCAN+rVV10 points that relax a cluster, in the DFT code, 2 runs (55 atoms): 153 to 775 s each on 8 vCPUs (AMD EPYC, Intel Xeon).", "r²SCAN+rVV10 points that relax a cluster (first steps chosen on PET-MAD-S v1.6.0, corrected to them), in the DFT code, 2 runs (55 atoms): 222 to 518 s each on 8 vCPUs (AMD EPYC 9755, Intel Xeon).", "r²SCAN+rVV10 points that relax a cluster, with the search for lower states (first steps chosen on PET-OMat-S v1.0.0, corrected to them), in the DFT code, 2 runs (55 atoms): 872 to 901 s each on 16 vCPUs (AMD EPYC, AMD EPYC 9755).", "PBEsol points that relax a cluster, with the search for lower states (first steps chosen on PET-OMat-S v1.0.0, corrected to them), in the DFT code, 2 runs (55 atoms): 113 to 186 s each on 16 vCPUs (AMD EPYC, Intel Xeon).", "rev-vdW-DF2 points that relax a cluster, with the search for lower states (first steps chosen on PET-OMat-S v1.0.0, corrected to them), in the DFT code, 2 runs (55 atoms): 127 to 280 s each on 16 vCPUs (AMD EPYC, Intel Xeon).", "r²SCAN+rVV10 single points of a cluster lifted off its slab, with the search for lower states, in the DFT code, 2 runs (5 atoms): 994 to 1,308 s each on 8 vCPUs (AMD EPYC 9755)."]}